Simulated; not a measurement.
{"material": "Ruddlesden–Popper Sr₃Sn₂O₇, stress-free", "wanted": "its energy against competing phases", "series": ["Ruddlesden–Popper Sr₃M₂O₇, stress-free: M changes", "Ruddlesden–Popper Srₙ₊₁SnₙO₃ₙ₊₁, stress-free: n changes", "Ruddlesden–Popper A₃Sn₂O₇, stress-free: A changes"], "method": "Plane-wave PAW DFT in VASP 6.6.1 (a patched build, r10), at 0 K and without spin, in a neutral periodic cell, Sr₆Sn₄O₁₄. It has a cutoff of 600 eV, mostly the GW potentials, a correction for Pulay stress, and 16 k-points, moved a quarter of a step off Γ. The learned potential PET-MAD searched for distortions from 34 shaken starts, and PBEsol relaxed its lowest 2 minima and went on from the lowest. Each functional relaxed the atoms and the lattice itself, and went on downhill wherever a vibration at Γ was unstable, alone or with a strain, whose stiffness was taken from the learned potential. So only distortions with this cell's period were tried. Each other phase has its own search and relaxations, in a cell and on a k-mesh of its own. HSE06's energies are for the r²SCAN+rVV10 structures, as PBEsol's on a fine k-mesh plus the hybrid's change from it on a coarse one.", "definitions": "A formula unit is that of the undoped host, Sr₃Sn₂O₇, with its share of any added or missing atoms. Energies have no zero-point or thermal part, and no surfaces. A cell's framework is the bonds of the cations on Sn's sites, up to 1.3 times each one's mean length. The cell counts as its phase while it keeps most of the ideal framework's bonds, gains few others, and keeps roughly its shape, so it may be tilted, distorted, or rebuilt around a dopant. Coordinations are Hoppe's effective ones. Other compounds of these elements, which weren't tried, may lie lower.", "known_errors": ["These energies have no check against measurements for such oxides.", "In four cases, finer k-meshes moved these energies by up to 1.5 meV per formula unit (6% of that difference), and HSE06's by up to 4 meV (1% of that one).", "The learned potential slightly favours polar forms. Of the first 135 cells that were searched again from another seed, two ended lower, by 1 and 4 meV per formula unit. "], "a_formula_unit_could_split_into": {"perovskite SrSnO₃": 2.0, "rock-salt SrO": 1.0}, "its energy over the compounds into which it could split, in meV per formula unit": {"r²SCAN+rVV10": -106.9, "PBEsol": -143.5, "LDA": -95.5, "HSE06": -165.6, "methods_agree_on_the_sign": "yes"}, "each_phase_in_r²SCAN+rVV10": {"Ruddlesden–Popper": {"space_group": "Cmc2_1", "a_b_c_A": [4.047, 4.047, 20.658], "volume_per_formula_unit_A3": 169.18, "mean_bond_A_and_coordination": {"Sr": [2.643, 7.4], "Sn": [2.054, 6.0]}, "framework's_bonds": {"ideal": 24, "lost": 0, "new": 0}, "largest_shift_from_an_ideal_site_A": 0.36, "HSE06_gap_eV": 4.21}, "perovskite SrSnO₃": {"space_group": "Pnma", "a_b_c_A": [4.039, 4.039, 4.034], "volume_per_formula_unit_A3": 65.81, "mean_bond_A_and_coordination": {"Sr": [2.672, 8.4], "Sn": [2.057, 6.0]}, "framework's_bonds": {"ideal": 24, "lost": 0, "new": 0}, "largest_shift_from_an_ideal_site_A": 0.4, "HSE06_gap_eV": 3.63}, "rock-salt SrO": {"space_group": "Fm-3m", "a_b_c_A": [5.142, 5.142, 5.142], "volume_per_formula_unit_A3": 33.99, "mean_bond_A_and_coordination": {"Sr": [2.571, 6.0]}, "framework's_bonds": {"ideal": 48, "lost": 0, "new": 0}, "largest_shift_from_an_ideal_site_A": 0.0, "HSE06_gap_eV": 4.81}}, "run_times": ["a search with the learned potential PET-MAD, 3 runs (16 to 24 atoms): 47 to 84 s each on 16 vCPUs (AMD EPYC, Intel Xeon).", "PBEsol relaxation in VASP, 7 runs (16 to 24 atoms): 122 to 277 s each on 16 vCPUs (AMD EPYC, Intel Xeon).", "PBEsol forces on displaced atoms in VASP, 7 runs (16 to 24 atoms): 356 to 1,278 s each on 16 vCPUs (AMD EPYC).", "r²SCAN+rVV10 relaxation in VASP, 3 runs (16 to 24 atoms): 648 to 1,479 s each on 16 vCPUs (AMD EPYC).", "PBEsol permittivity and Born charges by perturbation theory in VASP, 4 runs (16 to 24 atoms): 752 to 2,940 s each on 16 vCPUs (AMD EPYC, Intel Xeon).", "r²SCAN+rVV10 forces on displaced atoms in VASP, 8 runs (16 to 24 atoms): 381 to 1,476 s each on 16 vCPUs (AMD EPYC).", "r²SCAN+rVV10 relaxation under constant forces in VASP, 2 runs (24 atoms): 1,490 to 1,560 s each on 16 vCPUs (AMD EPYC).", "r²SCAN+rVV10 levels on a fine mesh in VASP (24 atoms): 436 s on 16 vCPUs (AMD EPYC).", "PBEsol relaxation under constant forces in VASP, 2 runs (24 atoms): 286 to 381 s each on 16 vCPUs (AMD EPYC).", "PBEsol levels on a fine mesh in VASP, 4 runs (16 to 24 atoms): 132 to 277 s each on 16 vCPUs (AMD EPYC, Intel Xeon).", "LDA relaxation in VASP, 3 runs (16 to 24 atoms): 261 to 393 s each on 16 vCPUs (AMD EPYC).", "LDA forces on displaced atoms in VASP, 4 runs (16 to 24 atoms): 158 to 966 s each on 16 vCPUs (AMD EPYC, Intel Xeon).", "LDA permittivity and Born charges by perturbation theory in VASP (24 atoms): 1,769 s on 16 vCPUs (Intel Xeon).", "LDA relaxation under constant forces in VASP, 2 runs (24 atoms): 253 to 380 s each on 16 vCPUs (AMD EPYC).", "LDA levels on a fine mesh in VASP (24 atoms): 214 s on 16 vCPUs (AMD EPYC).", "HSE06 single point in VASP, 3 runs (16 to 24 atoms): 338 to 765 s each on 32 vCPUs (AMD EPYC, Intel Xeon).", "dielectric-dependent hybrid single point in VASP (24 atoms): 513 s on 32 vCPUs (Intel Xeon)."]}